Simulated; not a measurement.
{"subject": "Diffusion of Si's own atoms, at charge 0, along the Σ9 (221)[1-10] symmetric tilt boundary of Si (diamond)", "series": ["Diffusion of the host's own atoms along grain boundaries of Si (diamond), in which the boundary changes"], "method": "Plane-wave PAW r²SCAN, at a cutoff of 300 eV, with no spin–orbit coupling, zero-point energy, tunnelling or entropy. The periodic cell has 204 sites and one defect, 11.5 Å from its images. Its size is fixed, as are the atoms at its second boundary, 15.5 Å away. The perfect crystal's cell has 216 sites, and meshes that are about as dense. A learned potential proposed the defect's forms and the hops between them, some of several atoms at once, within about 4.5 Å of the boundary. An optimiser of ours then relaxed on r²SCAN's forces the forms that might be lowest, and the forms and saddles of the lowest routes, aiming at 0.03 eV/Å, on 4 k-points and with a Gaussian smearing of 0.01 eV. Those runs had no spin. Each relaxed hop was traced from end to end, in steps that move no atom by more than about 0.7 Å, so a short one may have no points but its ends and its top. No frequencies were calculated. Each energy is a single point on 4 k-points, with a search for lower electronic states, extrapolated from a smearing of 0.01 eV. In the hybrids that search is the program's lighter one. The other methods are such single points on r²SCAN's deciding structures, on 4 k-points, scaled to their own volume of Si: HSE06 (300 eV, lengths × 0.999), DD-PBE0 (300 eV, lengths × 1.0024) and PBEsol (300 eV, lengths × 0.9978). Lengths, charges and moments are r²SCAN's. DD-PBE0 is a dielectric-dependent hybrid, whose share of exact exchange, 0.085, is one over r²SCAN's electronic permittivity of the host. Levels are means over the k-points, counted from the perfect crystal's valence edge. One with little share near the defect is the host's. A route is a chain of hops that carries the defect on without end, at least partly along the named direction, and its migration barrier is its highest point over that defect's lowest form. An activation energy adds the cost of forming that defect, with the host's atoms taken from or given to the perfect crystal.", "known_errors": "In random cases with a gap, a second search, twice as hard and on another potential, changed the easiest direction's value by 0.14 eV on average (10% of the mean value), and by over 0.1 eV in 2 of 12, and the other direction's by 0.05 eV on average (3% of the mean value), and by over 0.1 eV in 1 of 10. In tests, mostly of metals' grain boundaries, a new search in a cell of about twice the area changed the easiest direction's value by 0.15 eV on average (8% of the mean value), and by over 0.1 eV in 7 of 12, and the other direction's by 0.13 eV on average (6% of the mean value), and by over 0.1 eV in 3 of 11. One ordered boundary or interface at 0 K isn't a real one, which is more disordered and has many routes.", "lab_check": "Too few measurements could be compared to pass or fail our migration barriers in semiconductors. The mean error of r²SCAN was 1.39 eV for 5 activation energies of guests in polycrystalline Si, two of them of one guest (51% of their size, with 4 of ours too low). A dopant's measured one includes the cost of forming the defect that carries it, which a migration barrier doesn't. Counted instead from the dopant on its site, as we did only afterwards, As's two values are 30 and 33% too low.", "clean_boundary": {"method": "r²SCAN", "crystal": "diamond", "sigma": 9, "disorientation_deg": 38.94, "energy_J_m2": 0.226, "excess_volume_A": 0.08, "roomiest_hole_radius_A": 2.63, "roomiest_hole_radius_in_the_bulk_A": 2.36, "repeat_in_coincidence_cells": 1, "found_by": "A search of 747 trials on interatomic potentials, ranked by the learned PET-MAD, varied the grains' slide, the boundary's number of atoms and its repeat, at the crystal's composition. r²SCAN relaxed the lowest candidates, and this is the lowest of those that ended soundly, or the simplest that ties with it."}, "gap_of_the_perfect_crystal_eV": {"r²SCAN": 0.77, "HSE06": 1.13, "DD-PBE0": 0.99, "PBEsol": 0.47}, "doubts": ["Some of these results are doubtful; see the notes after them."], "in_the_perfect_crystal": [{"defect": "the Si vacancy", "searched": {"PET-MAD": {"starts": 5, "forms": 2, "paths": 6}, "r²SCAN": {"forms": 2, "paths": 1, "further_tops_looked_at": 1}}, "forms": [{"form": "A", "emptiest_Si_site_before_it_was_emptied": {"neighbours_A": {"Si": [2.36, 2.36, 2.36, 2.36]}, "next_atom_beyond_those_A": 3.85, "Voronoi_volume_A3": 20.2}, "nearest_atom_to_that_site_now_A": 2.09, "levels": {"r²SCAN": {"highest_filled": {"eV": -0.06, "share_near_the_defect": 0.19}, "lowest_empty": {"eV": 0.59, "share_near_the_defect": 0.39}}, "HSE06": {"highest_filled": {"eV": -0.03, "share_near_the_defect": 0.21}, "lowest_empty": {"eV": 0.92, "share_near_the_defect": 0.4}}}, "over_the_lowest_form_eV": {"r²SCAN": 0.0}}, {"form": "B", "emptiest_Si_site_before_it_was_emptied": {"neighbours_A": {"Si": [2.36, 2.36, 2.36, 2.36]}, "next_atom_beyond_those_A": 3.85, "Voronoi_volume_A3": 20.2}, "nearest_atom_to_that_site_now_A": 1.28, "host_atoms_well_off_their_sites": 1, "levels": {"r²SCAN": {"highest_filled": {"eV": 0.04, "share_near_the_defect": 0.17}, "lowest_empty": {"eV": 0.28, "share_near_the_defect": 0.28}, "cell_moment_muB": 2.0}}, "over_the_lowest_form_eV": {"r²SCAN": 0.29}}], "formation_energy_eV": {"r²SCAN": 4.06, "HSE06": 4.25, "DD-PBE0": 3.92, "PBEsol": 3.53}, "main_hops": [{"hop": 1, "between_forms": ["A", "B"], "atoms_that_move_A": [["Si", 1.05]], "Si_at_the_top": {"neighbours_A": {"Si": [2.65, 2.65, 2.66, 2.77, 2.77, 2.79]}, "next_atom_beyond_those_A": 3.99, "Voronoi_volume_A3": 20.3, "Bader_charge_e": 0.09, "moment_muB": 0.07}, "levels": {"r²SCAN": {"highest_filled": {"eV": 0.04, "share_near_the_defect": 0.28}, "lowest_empty": {"eV": 0.28, "share_near_the_defect": 0.44}, "cell_moment_muB": 2.0}, "HSE06": {"highest_filled": {"eV": 0.07, "share_near_the_defect": 0.3}, "lowest_empty": {"eV": 0.54, "share_near_the_defect": 0.48}, "cell_moment_muB": 2.0}}, "top": "Its higher end, as no barrier was found between the two.", "top_over_its_two_ends_eV": {"r²SCAN": [0.29, 0.0]}, "top_over_the_lowest_form_eV": {"r²SCAN": 0.29}}], "lowest_route_in_any_direction": {"hops_in_a_repeat": 4, "repeat_A": 3.85, "highest_hop": 1, "migration_barrier_eV": {"r²SCAN": 0.29, "HSE06": 0.38, "DD-PBE0": 0.33, "PBEsol": 0.17}}}, {"defect": "the Si interstitial", "searched": {"PET-MAD": {"starts": 64, "forms": 2, "paths": 94}, "r²SCAN": {"forms": 2, "paths": 22, "further_tops_looked_at": 22}}, "forms": [{"form": "A", "Si_atom_farthest_off_a_site": {"neighbours_A": {"Si": [2.37, 2.37, 2.37, 2.37, 2.38, 2.38]}, "next_atom_beyond_those_A": 3.45, "Voronoi_volume_A3": 16.1, "from_the_nearest_Si_site_A": 2.25, "Bader_charge_e": -0.2}, "host_atoms_well_off_their_sites": 1, "levels": {"r²SCAN": {"highest_filled": {"eV": 0.15, "share_near_the_defect": 0.43}, "lowest_empty": {"eV": 0.96, "share_near_the_defect": 0.06}}, "HSE06": {"highest_filled": {"eV": 0.28, "share_near_the_defect": 0.45}, "lowest_empty": {"eV": 1.33, "share_near_the_defect": 0.05}}}, "over_the_lowest_form_eV": {"r²SCAN": 0.0}}, {"form": "B", "Si_atom_farthest_off_a_site": {"neighbours_A": {"Si": [2.32, 2.39, 2.48, 2.48, 2.88, 2.89, 2.89]}, "next_atom_beyond_those_A": 3.36, "Voronoi_volume_A3": 18.3, "from_the_nearest_Si_site_A": 1.39, "Bader_charge_e": -0.12}, "host_atoms_well_off_their_sites": 2, "levels": {"r²SCAN": {"highest_filled": {"eV": -0.02, "share_near_the_defect": 0.33}, "lowest_empty": {"eV": 0.75, "share_near_the_defect": 0.32}}, "HSE06": {"highest_filled": {"eV": 0.05, "share_near_the_defect": 0.39}, "lowest_empty": {"eV": 1.13, "share_near_the_defect": 0.31}}}, "over_the_lowest_form_eV": {"r²SCAN": 0.06}}], "formation_energy_eV": {"r²SCAN": 4.13, "HSE06": 4.18, "DD-PBE0": 3.82, "PBEsol": 3.26}, "main_hops": [{"hop": 1, "between_forms": ["A", "A"], "atoms_that_move_A": [["Si", 2.23], ["Si", 2.23]], "Si_at_the_top": {"neighbours_A": {"Si": [2.24, 2.31, 2.47, 2.55, 2.58, 2.82]}, "next_atom_beyond_those_A": 2.99, "Voronoi_volume_A3": 16.8}, "levels": {"r²SCAN": {"highest_filled": {"share_near_the_defect": 0.57}, "lowest_empty": {"eV": 0.82, "share_near_the_defect": 0.36}}, "HSE06": {"highest_filled": {"eV": 0.42, "share_near_the_defect": 0.59}, "lowest_empty": {"eV": 1.19, "share_near_the_defect": 0.34}}}, "top_over_its_two_ends_eV": {"r²SCAN": [0.28, 0.28]}, "top_over_the_lowest_form_eV": {"r²SCAN": 0.28}}], "lowest_route_in_any_direction": {"hops_in_a_repeat": 1, "repeat_A": 3.85, "highest_hop": 1, "migration_barrier_eV": {"r²SCAN": 0.28, "HSE06": 0.32, "DD-PBE0": 0.3}}}], "at_the_boundary": [{"defect": "the Si vacancy", "searched": {"PET-MAD": {"starts": 42, "forms": 12, "paths": 50}, "r²SCAN": {"forms": 10, "paths": 21, "further_tops_looked_at": 33}}, "forms": [{"form": "A", "emptiest_Si_site_before_it_was_emptied": {"height_A": 2.7, "neighbours_A": {"Si": [2.31, 2.34, 2.35, 2.35]}, "next_atom_beyond_those_A": 3.42, "Voronoi_volume_A3": 19.4}, "nearest_atom_to_that_site_now_A": 1.78, "levels": {"r²SCAN": {"highest_filled": {"eV": -0.05, "share_near_the_defect": 0.38}, "lowest_empty": {"eV": 0.79, "share_near_the_defect": 0.42}}, "HSE06": {"highest_filled": {"eV": 0.04, "share_near_the_defect": 0.41}, "lowest_empty": {"eV": 1.13, "share_near_the_defect": 0.44}}}, "over_the_lowest_form_eV": {"r²SCAN": 0.0}}, {"form": "B", "emptiest_Si_site_before_it_was_emptied": {"height_A": 2.1, "neighbours_A": {"Si": [2.35, 2.35, 2.36, 2.39]}, "next_atom_beyond_those_A": 3.69, "Voronoi_volume_A3": 21.4}, "nearest_atom_to_that_site_now_A": 2.07, "levels": {"r²SCAN": {"highest_filled": {"eV": -0.23, "share_near_the_defect": 0.07}, "lowest_empty": {"eV": 0.7, "share_near_the_defect": 0.38}}}, "over_the_lowest_form_eV": {"r²SCAN": 0.09}}, {"form": "C", "emptiest_Si_site_before_it_was_emptied": {"height_A": 1.65, "neighbours_A": {"Si": [2.32, 2.34, 2.34, 2.36]}, "next_atom_beyond_those_A": 3.79, "Voronoi_volume_A3": 20.0}, "nearest_atom_to_that_site_now_A": 1.97, "levels": {"r²SCAN": {"highest_filled": {"eV": -0.24, "share_near_the_defect": 0.1}, "lowest_empty": {"eV": 0.57, "share_near_the_defect": 0.39}}}, "over_the_lowest_form_eV": {"r²SCAN": 0.29}}, {"form": "D", "emptiest_Si_site_before_it_was_emptied": {"height_A": 1.24, "neighbours_A": {"Si": [2.34, 2.34, 2.34, 2.35]}, "next_atom_beyond_those_A": 3.61, "Voronoi_volume_A3": 20.2}, "nearest_atom_to_that_site_now_A": 1.86, "levels": {"r²SCAN": {"highest_filled": {"eV": -0.03, "share_near_the_defect": 0.32}, "lowest_empty": {"eV": 0.58, "share_near_the_defect": 0.44}}}, "over_the_lowest_form_eV": {"r²SCAN": 0.36}}, {"form": "E", "emptiest_Si_site_before_it_was_emptied": {"height_A": 1.24, "neighbours_A": {"Si": [2.34, 2.34, 2.34, 2.35]}, "next_atom_beyond_those_A": 3.61, "Voronoi_volume_A3": 20.2}, "nearest_atom_to_that_site_now_A": 1.97, "levels": {"r²SCAN": {"highest_filled": {"eV": -0.17, "share_near_the_defect": 0.21}, "lowest_empty": {"eV": 0.45, "share_near_the_defect": 0.42}}}, "over_the_lowest_form_eV": {"r²SCAN": 0.37}}, {"form": "F", "emptiest_Si_site_before_it_was_emptied": {"height_A": 0.26, "neighbours_A": {"Si": [2.32, 2.37, 2.37, 2.39]}, "next_atom_beyond_those_A": 3.61, "Voronoi_volume_A3": 20.3}, "nearest_atom_to_that_site_now_A": 1.58, "host_atoms_well_off_their_sites": 1, "levels": {"r²SCAN": {"highest_filled": {"eV": -0.05, "share_near_the_defect": 0.36}, "lowest_empty": {"eV": 0.19, "share_near_the_defect": 0.4}}}, "over_the_lowest_form_eV": {"r²SCAN": 0.37}}, {"form": "G", "emptiest_Si_site_before_it_was_emptied": {"height_A": 0.68, "neighbours_A": {"Si": [2.35, 2.36, 2.37, 2.37]}, "next_atom_beyond_those_A": 3.42, "Voronoi_volume_A3": 20.8}, "nearest_atom_to_that_site_now_A": 2.03, "levels": {"r²SCAN": {"highest_filled": {"eV": -0.24, "share_near_the_defect": 0.08}, "lowest_empty": {"eV": 0.57, "share_near_the_defect": 0.37}}}, "over_the_lowest_form_eV": {"r²SCAN": 0.44}}, {"form": "H", "emptiest_Si_site_before_it_was_emptied": {"height_A": 3.33, "neighbours_A": {"Si": [2.36, 2.36, 2.36, 2.39]}, "next_atom_beyond_those_A": 3.8, "Voronoi_volume_A3": 20.6}, "nearest_atom_to_that_site_now_A": 2.13, "levels": {"r²SCAN": {"highest_filled": {"eV": -0.19, "share_near_the_defect": 0.23}, "lowest_empty": {"eV": 0.4, "share_near_the_defect": 0.42}}}, "over_the_lowest_form_eV": {"r²SCAN": 0.7}}], "formation_energy_eV": {"r²SCAN": 3.45, "HSE06": 3.63, "DD-PBE0": 3.4, "PBEsol": 3.15}, "main_hops": [{"hop": 1, "between_forms": ["D", "E"], "atoms_that_move_A": [["Si", 0.48]], "Si_at_the_top": {"height_A": 2.29, "neighbours_A": {"Si": [2.4, 2.4, 2.42, 2.75]}, "next_atom_beyond_those_A": 3.34, "Voronoi_volume_A3": 20.5, "moment_muB": 0.0}, "levels": {"r²SCAN": {"highest_filled": {"eV": -0.03, "share_near_the_defect": 0.38}, "lowest_empty": {"eV": 0.58, "share_near_the_defect": 0.49}}}, "top": "Its higher end, as no barrier was found between the two.", "top_over_its_two_ends_eV": {"r²SCAN": [0.0, 0.0]}, "top_over_the_lowest_form_eV": {"r²SCAN": 0.36}}, {"hop": 2, "between_forms": ["B", "B"], "atoms_that_move_A": [["Si", 0.68]], "Si_at_the_top": {"height_A": 0.17, "neighbours_A": {"Si": [2.34, 2.35, 2.35]}, "next_atom_beyond_those_A": 3.33, "Voronoi_volume_A3": 23.9, "moment_muB": 0.32}, "levels": {"r²SCAN": {"highest_filled": {"share_near_the_defect": 0.46}, "lowest_empty": {"eV": 0.47, "share_near_the_defect": 0.5}, "cell_moment_muB": 1.0}}, "top_over_its_two_ends_eV": {"r²SCAN": [0.28, 0.28]}, "top_over_the_lowest_form_eV": {"r²SCAN": 0.37}}, {"hop": 3, "between_forms": ["B", "B"], "atoms_that_move_A": [["Si", 2.11], ["Si", 2.11]], "Si_at_the_top": {"height_A": 2.04, "neighbours_A": {"Si": [2.37, 2.39, 2.41, 2.73]}, "next_atom_beyond_those_A": 3.38, "Voronoi_volume_A3": 22.5}, "levels": {"r²SCAN": {"highest_filled": {"eV": -0.02, "share_near_the_defect": 0.47}, "lowest_empty": {"eV": 0.32, "share_near_the_defect": 0.52}}, "HSE06": {"highest_filled": {"eV": 0.07, "share_near_the_defect": 0.5}, "lowest_empty": {"eV": 0.59, "share_near_the_defect": 0.54}}}, "top_over_its_two_ends_eV": {"r²SCAN": [0.53, 0.53]}, "top_over_the_lowest_form_eV": {"r²SCAN": 0.62}}, {"hop": 4, "between_forms": ["F", "G"], "atoms_that_move_A": [["Si", 2.33]], "Si_at_the_top": {"height_A": 0.55, "neighbours_A": {"Si": [2.61, 2.62, 2.68, 2.77, 2.83, 2.87]}, "next_atom_beyond_those_A": 3.49, "Voronoi_volume_A3": 20.7}, "levels": {"r²SCAN": {"highest_filled": {"eV": -0.09, "share_near_the_defect": 0.41}, "lowest_empty": {"eV": 0.22, "share_near_the_defect": 0.47}}}, "top_over_its_two_ends_eV": {"r²SCAN": [0.48, 0.41]}, "top_over_the_lowest_form_eV": {"r²SCAN": 0.85}}, {"hop": 5, "between_forms": ["E", "F"], "atoms_that_move_A": [["Si", 1.88], ["Si", 1.54]], "Si_at_the_top": {"height_A": 1.44, "neighbours_A": {"Si": [2.61, 2.7, 2.71, 2.74, 2.75, 2.77]}, "next_atom_beyond_those_A": 3.79, "Voronoi_volume_A3": 20.5, "moment_muB": 0.0}, "levels": {"r²SCAN": {"highest_filled": {"eV": -0.04, "share_near_the_defect": 0.41}, "lowest_empty": {"eV": 0.2, "share_near_the_defect": 0.49}}}, "top_over_its_two_ends_eV": {"r²SCAN": [0.48, 0.48]}, "top_over_the_lowest_form_eV": {"r²SCAN": 0.85}}, {"hop": 6, "between_forms": ["D", "G"], "atoms_that_move_A": [["Si", 2.03]], "Si_at_the_top": {"neighbours_A": {"Si": [2.52, 2.57, 2.58, 2.82, 2.85, 2.95]}, "next_atom_beyond_those_A": 3.51, "Voronoi_volume_A3": 21.2, "moment_muB": 0.03}, "levels": {"r²SCAN": {"highest_filled": {"eV": 0.08, "share_near_the_defect": 0.45}, "lowest_empty": {"eV": 0.28, "share_near_the_defect": 0.49}, "cell_moment_muB": 1.0}, "HSE06": {"highest_filled": {"eV": 0.25, "share_near_the_defect": 0.49}, "lowest_empty": {"eV": 0.53, "share_near_the_defect": 0.51}, "cell_moment_muB": 1.0}}, "top_over_its_two_ends_eV": {"r²SCAN": [0.6, 0.53]}, "top_over_the_lowest_form_eV": {"r²SCAN": 0.96}}], "lowest_route_along_[1-10]": {"hops_in_a_repeat": 2, "repeat_A": {"[1-10]": 3.85, "[11-4]": 0.0}, "highest_hop": 3, "migration_barrier_eV": {"r²SCAN": 0.62, "HSE06": 0.69, "DD-PBE0": 0.52, "PBEsol": 0.27}}, "lowest_route_along_[11-4]": {"hops_in_a_repeat": 8, "repeat_A": {"[1-10]": 0.0, "[11-4]": 11.55}, "highest_hop": 6, "migration_barrier_eV": {"r²SCAN": 0.96, "HSE06": 1.08, "DD-PBE0": 0.9, "PBEsol": 0.68}}}, {"defect": "the Si interstitial", "searched": {"PET-MAD": {"starts": 143, "forms": 22, "paths": 506}, "r²SCAN": {"forms": 7, "paths": 16, "further_tops_looked_at": 59}}, "forms": [{"form": "A", "Si_atom_farthest_off_a_site": {"height_A": 0.81, "neighbours_A": {"Si": [2.51, 2.53, 2.56, 2.6, 2.67, 2.68, 2.69]}, "next_atom_beyond_those_A": 3.61, "Voronoi_volume_A3": 19.5, "from_the_nearest_Si_site_A": 2.43}, "host_atoms_well_off_their_sites": 1, "levels": {"r²SCAN": {"highest_filled": {"eV": 0.22, "share_near_the_defect": 0.51}, "lowest_empty": {"eV": 1.04, "share_near_the_defect": 0.17}}, "HSE06": {"highest_filled": {"eV": 0.31, "share_near_the_defect": 0.52}, "lowest_empty": {"eV": 1.42, "share_near_the_defect": 0.15}}}, "over_the_lowest_form_eV": {"r²SCAN": 0.0}}, {"form": "B", "Si_atom_farthest_off_a_site": {"height_A": 0.82, "neighbours_A": {"Si": [2.52, 2.53, 2.56, 2.61, 2.67, 2.67, 2.68]}, "next_atom_beyond_those_A": 3.6, "Voronoi_volume_A3": 19.5, "from_the_nearest_Si_site_A": 2.43}, "host_atoms_well_off_their_sites": 1, "levels": {"r²SCAN": {"highest_filled": {"eV": 0.22, "share_near_the_defect": 0.51}, "lowest_empty": {"eV": 1.04, "share_near_the_defect": 0.17}}, "HSE06": {"highest_filled": {"eV": 0.32, "share_near_the_defect": 0.52}, "lowest_empty": {"eV": 1.41, "share_near_the_defect": 0.14}}}, "over_the_lowest_form_eV": {"r²SCAN": 0.0}}, {"form": "C", "Si_atom_farthest_off_a_site": {"height_A": 0.76, "neighbours_A": {"Si": [2.26, 2.3]}, "next_atom_beyond_those_A": 2.79, "Voronoi_volume_A3": 19.6, "from_the_nearest_Si_site_A": 1.99}, "host_atoms_well_off_their_sites": 1, "levels": {"r²SCAN": {"highest_filled": {"eV": 0.13, "share_near_the_defect": 0.49}, "lowest_empty": {"eV": 0.99, "share_near_the_defect": 0.3}}}, "over_the_lowest_form_eV": {"r²SCAN": 0.25}}, {"form": "D", "Si_atom_farthest_off_a_site": {"height_A": 0.8, "neighbours_A": {"Si": [2.56, 2.59, 2.59, 2.66, 2.66]}, "next_atom_beyond_those_A": 2.94, "Voronoi_volume_A3": 18.9, "from_the_nearest_Si_site_A": 2.58}, "host_atoms_well_off_their_sites": 1, "levels": {"r²SCAN": {"highest_filled": {"eV": 0.57, "share_near_the_defect": 0.39}, "lowest_empty": {"eV": 0.93, "share_near_the_defect": 0.34}}}, "over_the_lowest_form_eV": {"r²SCAN": 0.42}}, {"form": "E", "Si_atom_farthest_off_a_site": {"height_A": 0.09, "neighbours_A": {"Si": [2.35, 2.44, 2.44, 2.46]}, "next_atom_beyond_those_A": 2.74, "Voronoi_volume_A3": 18.7, "from_the_nearest_Si_site_A": 1.49}, "host_atoms_well_off_their_sites": 2, "levels": {"r²SCAN": {"highest_filled": {"eV": 0.03, "share_near_the_defect": 0.37}, "lowest_empty": {"eV": 1.02, "share_near_the_defect": 0.16}}}, "over_the_lowest_form_eV": {"r²SCAN": 0.55}}, {"form": "F", "Si_atom_farthest_off_a_site": {"height_A": 0.79, "neighbours_A": {"Si": [2.35, 2.47, 2.48, 2.5]}, "next_atom_beyond_those_A": 2.83, "Voronoi_volume_A3": 19.0, "from_the_nearest_Si_site_A": 1.49}, "host_atoms_well_off_their_sites": 2, "levels": {"r²SCAN": {"highest_filled": {"eV": 0.05, "share_near_the_defect": 0.43}, "lowest_empty": {"eV": 0.9, "share_near_the_defect": 0.38}}}, "over_the_lowest_form_eV": {"r²SCAN": 0.84}}, {"form": "G", "Si_atom_farthest_off_a_site": {"height_A": 2.56, "neighbours_A": {"Si": [2.37, 2.39, 2.4, 2.4, 2.46, 2.46]}, "next_atom_beyond_those_A": 2.77, "Voronoi_volume_A3": 14.9, "from_the_nearest_Si_site_A": 2.2}, "host_atoms_well_off_their_sites": 1, "levels": {"r²SCAN": {"highest_filled": {"eV": 0.69, "share_near_the_defect": 0.46}, "lowest_empty": {"eV": 1.08, "share_near_the_defect": 0.1}}}, "over_the_lowest_form_eV": {"r²SCAN": 1.4}}], "formation_energy_eV": {"r²SCAN": 2.96, "HSE06": 3.01, "DD-PBE0": 2.71, "PBEsol": 2.18}, "main_hops": [{"hop": 1, "between_forms": ["A", "C"], "atoms_that_move_A": [["Si", 1.12]], "Si_at_the_top": {"height_A": 0.61, "neighbours_A": {"Si": [2.37, 2.38, 2.53, 2.6]}, "next_atom_beyond_those_A": 2.96, "Voronoi_volume_A3": 19.4}, "levels": {"r²SCAN": {"highest_filled": {"eV": 0.42, "share_near_the_defect": 0.58}, "lowest_empty": {"eV": 0.94, "share_near_the_defect": 0.36}}}, "top_over_its_two_ends_eV": {"r²SCAN": [0.4, 0.16]}, "top_over_the_lowest_form_eV": {"r²SCAN": 0.4}}, {"hop": 2, "between_forms": ["B", "C"], "atoms_that_move_A": [["Si", 2.0]], "Si_at_the_top": {"height_A": 0.75, "neighbours_A": {"Si": [2.46, 2.52, 2.63, 2.75, 2.88, 2.92, 2.95, 2.98]}, "next_atom_beyond_those_A": 3.19, "Voronoi_volume_A3": 19.3, "moment_muB": 0.02}, "levels": {"r²SCAN": {"highest_filled": {"eV": 0.54, "share_near_the_defect": 0.49}, "lowest_empty": {"eV": 0.9, "share_near_the_defect": 0.43}}, "HSE06": {"highest_filled": {"eV": 0.69, "share_near_the_defect": 0.52}, "lowest_empty": {"eV": 1.26, "share_near_the_defect": 0.43}}}, "top_over_its_two_ends_eV": {"r²SCAN": [0.43, 0.18]}, "top_over_the_lowest_form_eV": {"r²SCAN": 0.43}}, {"hop": 3, "between_forms": ["A", "B"], "atoms_that_move_A": [["Si", 1.85]], "Si_at_the_top": {"height_A": 0.83, "neighbours_A": {"Si": [2.37, 2.44, 2.55, 2.56]}, "next_atom_beyond_those_A": 3.01, "Voronoi_volume_A3": 19.8}, "levels": {"r²SCAN": {"highest_filled": {"eV": 0.61, "share_near_the_defect": 0.53}, "lowest_empty": {"eV": 1.01, "share_near_the_defect": 0.24}}, "HSE06": {"highest_filled": {"eV": 0.76, "share_near_the_defect": 0.56}, "lowest_empty": {"eV": 1.38, "share_near_the_defect": 0.2}}}, "top_over_its_two_ends_eV": {"r²SCAN": [0.48, 0.48]}, "top_over_the_lowest_form_eV": {"r²SCAN": 0.48}}, {"hop": 4, "between_forms": ["E", "A"], "atoms_that_move_A": [["Si", 1.67], ["Si", 1.49]], "Si_at_the_top": {"height_A": 0.61, "neighbours_A": {"Si": [2.37, 2.42, 2.49, 2.56, 2.61, 2.7, 2.91]}, "next_atom_beyond_those_A": 3.17, "Voronoi_volume_A3": 17.9}, "levels": {"r²SCAN": {"highest_filled": {"eV": 0.67, "share_near_the_defect": 0.58}, "lowest_empty": {"eV": 1.06, "share_near_the_defect": 0.23}}}, "top_over_its_two_ends_eV": {"r²SCAN": [0.42, 0.97]}, "top_over_the_lowest_form_eV": {"r²SCAN": 0.97}}, {"hop": 5, "between_forms": ["A", "E"], "atoms_that_move_A": [["Si", 2.41], ["Si", 2.23], ["Si", 1.44]], "Si_at_the_top": {"height_A": 0.83, "neighbours_A": {"Si": [2.32, 2.34, 2.34, 2.46]}, "next_atom_beyond_those_A": 3.19, "Voronoi_volume_A3": 21.1}, "levels": {"r²SCAN": {"highest_filled": {"eV": 0.27, "share_near_the_defect": 0.64}, "lowest_empty": {"eV": 1.05, "share_near_the_defect": 0.22}}, "HSE06": {"highest_filled": {"eV": 0.37, "share_near_the_defect": 0.65}, "lowest_empty": {"eV": 1.41, "share_near_the_defect": 0.2}}}, "top_over_its_two_ends_eV": {"r²SCAN": [1.25, 0.69]}, "top_over_the_lowest_form_eV": {"r²SCAN": 1.25}}], "lowest_route_along_[1-10]": {"hops_in_a_repeat": 3, "repeat_A": {"[1-10]": 3.85, "[11-4]": 0.0}, "highest_hop": 3, "migration_barrier_eV": {"r²SCAN": 0.48, "HSE06": 0.49, "DD-PBE0": 0.48, "PBEsol": 0.44}}, "lowest_route_along_[11-4]": {"hops_in_a_repeat": 4, "repeat_A": {"[1-10]": 7.7, "[11-4]": 11.55}, "highest_hop": 5, "migration_barrier_eV": {"r²SCAN": 1.25, "HSE06": 1.3, "DD-PBE0": 1.25, "PBEsol": 1.31}}}], "result": {"in the perfect crystal": {"carried_in_r²SCAN_by": "the Si vacancy", "activation_energy_eV": {"r²SCAN": 4.35, "HSE06": 4.5, "DD-PBE0": 4.12, "PBEsol": 3.58}}, "along [1-10]": {"carried_in_r²SCAN_by": "the Si interstitial", "activation_energy_eV": {"r²SCAN": 3.45, "HSE06": 3.5, "DD-PBE0": 3.19, "PBEsol": 2.62}}, "along [11-4]": {"carried_in_r²SCAN_by": "the Si interstitial", "activation_energy_eV": {"r²SCAN": 4.21, "HSE06": 4.31, "DD-PBE0": 3.97, "PBEsol": 3.49}}, "easiest_direction_less_the_perfect_crystal_eV": {"r²SCAN": -0.91, "HSE06": -1.0, "DD-PBE0": -0.93}, "log10_rates": {"about": "The common logarithm of (kT/h) exp(−E/kT), per second, with that activation energy as E. The prefactor is assumed, and entropies and correlation are left out, so it may be off by a few powers of ten.", "at_400_C": {"easiest direction": {"r²SCAN": -12.7, "HSE06": -13.1, "DD-PBE0": -10.7, "PBEsol": -6.5, "spread": 6.6}, "perfect crystal": {"r²SCAN": -19.4, "HSE06": -20.5, "DD-PBE0": -17.7, "PBEsol": -13.7, "spread": 6.8}}, "at_1000_C": {"easiest direction": {"r²SCAN": -0.2, "HSE06": -0.4, "DD-PBE0": 0.8, "PBEsol": 3.1, "spread": 3.5}, "perfect crystal": {"r²SCAN": -3.8, "HSE06": -4.4, "DD-PBE0": -2.9, "PBEsol": -0.7, "spread": 3.7}}}}, "structures": {"of": "the Si interstitial, at the boundary, relaxed in r²SCAN", "cell_A": [[11.549, 0.0, 0.0], [0.0, 11.549, 0.0], [0.0, 0.0, 31.0026]], "boundary_at_z_A": 15.5, "symbols": "Si Si Si Si Si Si Si Si Si Si Si Si Si Si Si Si Si Si Si Si Si Si Si Si Si Si Si Si Si Si Si Si Si Si Si Si Si Si Si Si Si Si Si Si Si Si Si Si Si Si Si Si Si Si Si Si Si Si Si Si Si Si Si Si Si Si Si Si Si Si Si Si Si Si Si Si Si Si Si Si Si Si Si Si Si Si Si Si Si Si Si Si Si Si Si Si Si Si Si Si Si Si Si Si Si Si Si Si Si Si Si Si Si Si Si Si Si Si Si Si Si Si Si Si Si Si Si Si Si Si Si Si Si Si Si Si Si Si Si Si Si Si Si Si Si Si Si Si Si Si Si Si Si Si Si Si Si Si Si Si Si Si Si Si Si Si Si Si Si Si Si Si Si Si Si Si Si Si Si Si Si Si Si Si Si Si Si Si Si Si Si Si Si Si Si Si Si Si Si Si Si Si Si Si Si", "lowest_form_A": [[2.89, 6.93, 0.26], [0.96, 5.62, 0.68], [0.96, 10.05, 1.24], [2.89, 8.79, 1.65], [2.89, 3.01, 29.35], [0.96, 4.27, 29.76], [0.96, 11.39, 30.32], [2.89, 1.16, 30.74], [6.74, 6.93, 0.26], [4.81, 5.62, 0.68], [4.81, 10.05, 1.24], [6.74, 8.79, 1.65], [6.74, 3.01, 29.35], [4.81, 4.27, 29.76], [4.81, 11.39, 30.32], [6.74, 1.16, 30.74], [10.59, 6.93, 0.26], [8.66, 5.62, 0.68], [8.66, 10.05, 1.24], [10.59, 8.79, 1.65], [10.59, 3.01, 29.35], [8.66, 4.27, 29.76], [8.66, 11.39, 30.32], [10.59, 1.16, 30.74], [2.88, 1.54, 2.09], [0.96, 0.33, 2.7], [0.96, 4.84, 2.91], [2.88, 3.54, 3.33], [2.88, 8.05, 3.9], [0.96, 6.74, 4.31], [0.96, 11.22, 4.92], [2.88, 9.94, 5.31], [2.88, 2.89, 5.64], [0.96, 1.64, 6.2], [0.96, 6.09, 6.59], [2.89, 4.8, 7.02], [2.88, 9.31, 7.56], [0.96, 8.02, 7.95], [0.96, 0.99, 8.48], [2.88, 11.24, 8.93], [2.89, 4.15, 9.3], [0.96, 2.9, 9.86], [0.95, 7.39, 10.19], [2.89, 6.12, 10.57], [2.86, 10.59, 11.21], [0.94, 9.28, 11.62], [0.93, 2.24, 12.19], [2.9, 0.97, 12.63], [2.9, 5.47, 12.78], [0.94, 4.33, 13.34], [0.94, 8.5, 13.85], [2.88, 7.28, 14.26], [2.86, 0.04, 14.85], [0.92, 10.33, 15.26], [0.96, 4.65, 15.74], [2.89, 5.92, 16.18], [2.97, 1.48, 16.77], [0.95, 2.71, 17.09], [0.94, 9.99, 17.61], [2.87, 11.17, 18.21], [2.89, 6.71, 18.41], [0.96, 7.98, 18.85], [0.99, 3.5, 19.37], [2.91, 4.8, 19.81], [2.89, 0.32, 20.42], [0.97, 1.61, 20.79], [0.96, 8.65, 21.14], [2.89, 9.91, 21.7], [2.89, 5.45, 22.09], [0.97, 6.75, 22.53], [0.97, 2.24, 23.04], [2.89, 3.52, 23.45], [2.89, 10.56, 23.98], [0.97, 0.31, 24.41], [0.97, 7.4, 24.81], [2.89, 8.66, 25.37], [2.89, 4.16, 25.7], [0.96, 5.44, 26.09], [0.96, 0.96, 26.69], [2.89, 2.27, 27.11], [2.89, 9.31, 27.67], [0.96, 10.61, 28.1], [0.96, 6.1, 28.3], [2.89, 7.3, 28.91], [6.74, 1.53, 2.1], [4.81, 0.33, 2.7], [4.81, 4.84, 2.91], [6.73, 3.54, 3.33], [6.74, 8.05, 3.89], [4.81, 6.75, 4.31], [4.81, 11.22, 4.92], [6.73, 9.94, 5.3], [6.73, 2.89, 5.64], [4.81, 1.63, 6.2], [4.81, 6.1, 6.58], [6.74, 4.8, 7.02], [6.73, 9.31, 7.54], [4.81, 8.03, 7.94], [4.8, 0.99, 8.48], [6.73, 11.24, 8.91], [6.73, 4.15, 9.3], [4.81, 2.89, 9.86], [4.81, 7.4, 10.19], [6.73, 6.11, 10.58], [6.73, 10.58, 11.19], [4.8, 9.29, 11.61], [4.82, 2.24, 12.16], [6.73, 0.94, 12.59], [6.71, 5.43, 12.8], [4.78, 4.22, 13.41], [4.82, 8.52, 13.85], [6.73, 7.25, 14.26], [6.74, 0.16, 14.82], [4.85, 10.36, 15.26], [4.8, 4.59, 15.76], [6.72, 5.91, 16.19], [6.75, 1.48, 16.76], [4.86, 2.76, 17.18], [4.81, 10.0, 17.61], [6.74, 11.21, 18.21], [6.74, 6.7, 18.41], [4.82, 7.99, 18.85], [4.84, 3.5, 19.42], [6.75, 4.8, 19.83], [6.74, 0.32, 20.43], [4.82, 1.6, 20.81], [4.82, 8.65, 21.14], [6.74, 9.91, 21.71], [6.75, 5.46, 22.1], [4.82, 6.75, 22.53], [4.82, 2.24, 23.06], [6.74, 3.52, 23.45], [6.74, 10.56, 23.98], [4.82, 0.31, 24.42], [4.82, 7.4, 24.81], [6.74, 8.65, 25.37], [6.74, 4.16, 25.7], [4.81, 5.44, 26.08], [4.81, 0.96, 26.69], [6.74, 2.27, 27.11], [6.74, 9.31, 27.67], [4.81, 10.6, 28.1], [4.81, 6.1, 28.3], [6.74, 7.3, 28.91], [10.59, 1.53, 2.09], [8.66, 0.33, 2.7], [8.66, 4.84, 2.91], [10.58, 3.54, 3.33], [10.58, 8.05, 3.89], [8.66, 6.74, 4.31], [8.66, 11.22, 4.92], [10.58, 9.94, 5.3], [10.58, 2.89, 5.64], [8.66, 1.64, 6.2], [8.66, 6.1, 6.58], [10.58, 4.8, 7.02], [10.58, 9.31, 7.55], [8.65, 8.03, 7.94], [8.65, 0.99, 8.48], [10.58, 11.24, 8.92], [10.58, 4.14, 9.3], [8.66, 2.89, 9.86], [8.64, 7.4, 10.18], [10.57, 6.12, 10.56], [10.57, 10.58, 11.19], [8.65, 9.28, 11.61], [8.65, 2.23, 12.16], [10.57, 0.93, 12.6], [10.51, 5.46, 12.77], [8.63, 4.22, 13.4], [8.64, 8.53, 13.85], [10.55, 7.26, 14.25], [10.59, 0.15, 14.83], [8.66, 10.38, 15.24], [8.64, 4.59, 15.76], [10.55, 5.92, 16.18], [10.56, 1.46, 16.76], [8.66, 2.75, 17.16], [8.65, 9.99, 17.6], [10.56, 11.19, 18.22], [10.58, 6.7, 18.41], [8.65, 7.99, 18.84], [8.67, 3.49, 19.4], [10.6, 4.79, 19.8], [10.59, 0.32, 20.43], [8.66, 1.6, 20.81], [8.66, 8.65, 21.14], [10.59, 9.91, 21.71], [10.6, 5.45, 22.08], [8.67, 6.75, 22.53], [8.66, 2.24, 23.06], [10.59, 3.52, 23.45], [10.59, 10.56, 23.98], [8.66, 0.31, 24.42], [8.67, 7.4, 24.81], [10.59, 8.66, 25.37], [10.59, 4.16, 25.7], [8.66, 5.44, 26.08], [8.66, 0.96, 26.69], [10.59, 2.27, 27.11], [10.59, 9.31, 27.67], [8.66, 10.61, 28.1], [8.66, 6.1, 28.3], [10.59, 7.3, 28.91], [1.89, 2.37, 14.69]], "top_of_the_easiest_route_A": [[2.89, 6.93, 0.26], [0.96, 5.62, 0.68], [0.96, 10.05, 1.24], [2.89, 8.79, 1.65], [2.89, 3.01, 29.35], [0.96, 4.27, 29.76], [0.96, 11.39, 30.32], [2.89, 1.16, 30.74], [6.74, 6.93, 0.26], [4.81, 5.62, 0.68], [4.81, 10.05, 1.24], [6.74, 8.79, 1.65], [6.74, 3.01, 29.35], [4.81, 4.27, 29.76], [4.81, 11.39, 30.32], [6.74, 1.16, 30.74], [10.59, 6.93, 0.26], [8.66, 5.62, 0.68], [8.66, 10.05, 1.24], [10.59, 8.79, 1.65], [10.59, 3.01, 29.35], [8.66, 4.27, 29.76], [8.66, 11.39, 30.32], [10.59, 1.16, 30.74], [2.89, 1.54, 2.09], [0.96, 0.33, 2.7], [0.96, 4.84, 2.91], [2.89, 3.54, 3.33], [2.89, 8.05, 3.89], [0.96, 6.74, 4.31], [0.96, 11.22, 4.92], [2.89, 9.94, 5.3], [2.89, 2.89, 5.63], [0.96, 1.64, 6.2], [0.96, 6.09, 6.58], [2.89, 4.8, 7.02], [2.89, 9.31, 7.55], [0.96, 8.03, 7.94], [0.96, 0.98, 8.47], [2.89, 11.23, 8.92], [2.9, 4.15, 9.29], [0.96, 2.91, 9.82], [0.96, 7.4, 10.19], [2.9, 6.13, 10.55], [2.89, 10.58, 11.2], [0.96, 9.28, 11.61], [0.96, 2.22, 12.12], [2.9, 0.94, 12.62], [2.95, 5.48, 12.77], [0.97, 4.35, 13.28], [0.96, 8.53, 13.85], [2.89, 7.28, 14.26], [2.9, 0.13, 14.84], [0.96, 10.37, 15.25], [0.96, 4.62, 15.76], [2.91, 5.91, 16.18], [2.9, 1.46, 16.76], [0.96, 2.71, 17.21], [0.96, 10.0, 17.61], [2.9, 11.18, 18.23], [2.89, 6.7, 18.41], [0.96, 7.99, 18.84], [0.96, 3.52, 19.44], [2.9, 4.81, 19.82], [2.89, 0.31, 20.43], [0.96, 1.59, 20.81], [0.96, 8.65, 21.14], [2.89, 9.9, 21.71], [2.89, 5.46, 22.1], [0.96, 6.75, 22.53], [0.96, 2.24, 23.05], [2.89, 3.52, 23.45], [2.89, 10.56, 23.99], [0.96, 0.31, 24.42], [0.96, 7.4, 24.81], [2.89, 8.65, 25.38], [2.89, 4.16, 25.7], [0.96, 5.44, 26.09], [0.96, 0.96, 26.69], [2.89, 2.27, 27.11], [2.89, 9.31, 27.68], [0.96, 10.61, 28.1], [0.96, 6.1, 28.3], [2.89, 7.3, 28.91], [6.74, 1.53, 2.09], [4.81, 0.33, 2.7], [4.81, 4.84, 2.91], [6.74, 3.54, 3.33], [6.74, 8.05, 3.89], [4.81, 6.74, 4.31], [4.81, 11.22, 4.91], [6.74, 9.94, 5.3], [6.74, 2.89, 5.63], [4.81, 1.63, 6.2], [4.82, 6.1, 6.58], [6.74, 4.79, 7.02], [6.74, 9.32, 7.54], [4.82, 8.03, 7.94], [4.81, 0.98, 8.48], [6.74, 11.24, 8.92], [6.74, 4.14, 9.3], [4.81, 2.89, 9.86], [4.83, 7.4, 10.18], [6.74, 6.1, 10.57], [6.74, 10.58, 11.19], [4.82, 9.27, 11.61], [4.81, 2.23, 12.17], [6.74, 0.93, 12.6], [6.74, 5.43, 12.79], [4.82, 4.22, 13.4], [4.83, 8.52, 13.85], [6.74, 7.24, 14.25], [6.74, 0.13, 14.83], [4.83, 10.36, 15.25], [4.82, 4.59, 15.76], [6.74, 5.91, 16.18], [6.74, 1.48, 16.75], [4.81, 2.74, 17.16], [4.82, 9.98, 17.61], [6.74, 11.2, 18.21], [6.74, 6.68, 18.41], [4.82, 7.98, 18.84], [4.81, 3.49, 19.4], [6.74, 4.79, 19.82], [6.74, 0.32, 20.42], [4.81, 1.6, 20.81], [4.81, 8.65, 21.14], [6.74, 9.9, 21.7], [6.74, 5.45, 22.09], [4.82, 6.75, 22.54], [4.81, 2.24, 23.06], [6.74, 3.52, 23.46], [6.74, 10.56, 23.98], [4.81, 0.31, 24.42], [4.81, 7.4, 24.81], [6.74, 8.66, 25.37], [6.74, 4.16, 25.7], [4.81, 5.44, 26.09], [4.81, 0.96, 26.69], [6.74, 2.27, 27.11], [6.74, 9.31, 27.68], [4.81, 10.6, 28.1], [4.81, 6.1, 28.3], [6.74, 7.3, 28.91], [10.59, 1.54, 2.09], [8.66, 0.33, 2.7], [8.66, 4.84, 2.91], [10.59, 3.54, 3.33], [10.59, 8.05, 3.89], [8.66, 6.74, 4.31], [8.66, 11.22, 4.91], [10.59, 9.94, 5.3], [10.59, 2.89, 5.63], [8.66, 1.63, 6.2], [8.66, 6.1, 6.58], [10.58, 4.8, 7.02], [10.59, 9.31, 7.55], [8.66, 8.03, 7.94], [8.66, 0.98, 8.48], [10.58, 11.23, 8.92], [10.57, 4.16, 9.29], [8.66, 2.89, 9.86], [8.65, 7.4, 10.18], [10.58, 6.13, 10.55], [10.58, 10.58, 11.19], [8.66, 9.27, 11.61], [8.66, 2.23, 12.17], [10.58, 0.94, 12.61], [10.53, 5.48, 12.77], [8.66, 4.22, 13.4], [8.65, 8.52, 13.85], [10.58, 7.28, 14.26], [10.58, 0.13, 14.84], [8.65, 10.36, 15.25], [8.66, 4.59, 15.76], [10.56, 5.91, 16.18], [10.57, 1.46, 16.76], [8.66, 2.74, 17.16], [8.65, 9.99, 17.61], [10.58, 11.18, 18.23], [10.58, 6.71, 18.41], [8.65, 7.98, 18.84], [8.66, 3.49, 19.4], [10.57, 4.81, 19.82], [10.58, 0.31, 20.43], [8.66, 1.6, 20.81], [8.66, 8.65, 21.14], [10.59, 9.9, 21.71], [10.58, 5.46, 22.1], [8.66, 6.75, 22.54], [8.66, 2.24, 23.06], [10.59, 3.52, 23.45], [10.59, 10.56, 23.99], [8.66, 0.31, 24.42], [8.66, 7.4, 24.81], [10.59, 8.65, 25.38], [10.59, 4.16, 25.7], [8.66, 5.44, 26.09], [8.66, 0.96, 26.69], [10.59, 2.27, 27.11], [10.59, 9.31, 27.68], [8.66, 10.6, 28.1], [8.66, 6.1, 28.3], [10.59, 7.3, 28.91], [0.96, 2.44, 14.67]]}, "notes_on_the_results": {"doubts": ["For the Si vacancy, at the boundary: the final single point at its lowest form is magnetic, which lowers it by 0.11 eV in r²SCAN, and it wasn't relaxed in that state.", "For the Si vacancy, in the perfect crystal: the final single point at its highest point in any direction is magnetic, which lowers it by 0.08 eV in r²SCAN, and it wasn't relaxed in that state."]}, "run_times": ["search for forms and paths on the learned potential PET-MAD, 3 runs (203 to 217 atoms): 4 to 5,916 s each on 16 vCPUs (AMD EPYC).", "r²SCAN relaxations of forms, paths and saddles in the DFT code, 114 runs (203 to 217 atoms): 52 to 12,472 s each on 8 vCPUs (AMD EPYC, AMD EPYC 9755, Intel Xeon, Intel Xeon 6975P-C).", "search for forms and paths on the learned potential PET-MAD, 67 runs (203 to 217 atoms): 2 to 4,035 s each on 8 vCPUs (AMD EPYC, Intel Xeon).", "r²SCAN single point, with a search for lower electronic states, in the DFT code, 32 runs (203 to 217 atoms): 214 to 2,056 s each on 8 vCPUs (AMD EPYC, AMD EPYC 9755, Intel Xeon).", "HSE06 stresses of the perfect crystal, for its lattice, in the DFT code (2 atoms): 7 s on 16 vCPUs (AMD EPYC).", "HSE06 single point, with a search for lower electronic states, in the DFT code, 10 runs (203 to 215 atoms): 20 to 101 s each on one H200.", "r²SCAN electronic permittivity of the perfect crystal (2 atoms): 3 s on 16 vCPUs (AMD EPYC).", "DD-PBE0 stresses of the perfect crystal, for its lattice, in the DFT code (2 atoms): 12 s on 16 vCPUs (AMD EPYC).", "DD-PBE0 single point, with a search for lower electronic states, in the DFT code, 11 runs (203 to 216 atoms): 21 to 92 s each on one H200.", "PBEsol stresses of the perfect crystal, for its lattice, in the DFT code (2 atoms): 3 s on 16 vCPUs (AMD EPYC).", "PBEsol single point, with a search for lower electronic states, in the DFT code, 15 runs (203 to 217 atoms): 145 to 698 s each on 8 vCPUs (AMD EPYC, AMD EPYC 9755, Intel Xeon).", "HSE06 single point, with a search for lower electronic states, in the DFT code, 5 runs (204 to 217 atoms): 23 to 27 s each on one H100.", "DD-PBE0 single point, with a search for lower electronic states, in the DFT code, 4 runs (204 to 217 atoms): 25 to 27 s each on one H100.", "r²SCAN band edges of the perfect crystal (2 atoms): 3 s on 16 vCPUs (AMD EPYC).", "HSE06 band edges of the perfect crystal (2 atoms): 5 s on 16 vCPUs (AMD EPYC).", "DD-PBE0 band edges of the perfect crystal (2 atoms): 5 s on 16 vCPUs (AMD EPYC).", "PBEsol band edges of the perfect crystal (2 atoms): 3 s on 16 vCPUs (AMD EPYC)."]}